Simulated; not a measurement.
{"reaction": "RuO4 + NH3 → RuO3(NH2)(OH)", "what": "Addition in the gas: the H–NH2 bond of NH3 adds across Ru=O, with NH2 going to Ru.", "about": "One reaction of two uncharged molecules in the gas. The first is a precursor for atomic layer or chemical vapour deposition, a fragment of one or the product of its earlier exchanges, and the other a co-reactant, etchant, by-product or radical that it may meet. Such reactions run where doses overlap, and are only analogues of those on a surface. The reaction was listed by rule, so the same pair may react faster in another way, and its molecules may never have been made. Each is taken as a monomer, though some, such as BH3 and many of Al's, dimerise. Formulas show which atoms are joined, and no multiple bonds.", "method": {"program": "PySCF 2.15.1, in Gaussian basis sets with density fitting. Elements beyond Kr have scalar-relativistic core potentials, and lighter ones no relativity.", "search": "The learned potential OrbMol-v2 searched each molecule's shapes, conformers and spins. It sought the path from random guesses with the bonds half made, and by drawing the free molecules together, and followed each saddle down on both sides. Isomers of one complex are taken to interconvert freely.", "structures": "The lowest few forms of each molecule and the lowest path's saddles were relaxed in ωB97X-D3(BJ), in def2-TZVP with def2-SVP on C and H. So were that path's intermediates, and the reactants' complex and the deepest one where the potential binds them by over 34 kJ/mol, in one whole spin. That functional also gave the harmonic vibrations (by finite differences), the dipoles, the Mayer bond orders and the Hirshfeld charges, whose free atoms are spherical, spin-restricted Hartree–Fock ones.", "energies": "Single points on those structures in def2-TZVPD, with no counterpoise correction. ωB97M-V is the main method, and each molecule has the spin that is lowest in it. Open shells are unrestricted, and so is a singlet saddle, pair's complex or molecule with a partly filled d shell, where ωB97X-D3(BJ) finds that lower. Those states were tested for stability only in that functional, from which the others start. The d⁰ molecules of Cr, Ru and Os were tested too, unless a doubt says otherwise, but are taken as open shells only where all four functionals prefer that by 8 kJ/mol or more, since exact exchange favours it. Other singlet molecules are restricted and untested. r²SCAN has no exact exchange, and usually puts barriers too low. Spin–orbit coupling is left out, but for the levels of free O, OH and halogen atoms, which are from separate first-order PBE0 runs in our DFT code.", "thermal_terms": "Ideal gases at 1 bar, of rigid rotors with unscaled harmonic vibrations, each in one conformer. The entropy of modes under about 100 cm⁻¹ is damped by Grimme's formula. All the methods share these terms."}, "known_errors": ["Against measurements on small molecules, ωB97M-V missed three of our five marks. Its reaction enthalpies are off by 7 kJ/mol on average (8%) in 27 cases with no transition metal, which passed, and by 20 (24%) in 14 with one, which missed. Its 16 rates of abstraction are off threefold on average, which passed. Its 12 other rates are off twentyfold, and their changes between like cases by 106%, which missed. The worst are its only two of transition metals: Ti(NMe2)4 with NH3 is ten million times too slow, for no known reason, and Fe(CO)4 with H2, which changes spin, 20,000 times too fast. Its 20 activation energies are off by 7 kJ/mol (42%), which missed. In that order CCSD(T), which lacks that Ti case, is off by 6%, 16%, elevenfold, eightfold and 21%. Four more cases have no calculated rate. Nearly all the rates are of silanes and germanes, and none is of Mo, W, Ru, Rh or Ir, nor of an exchange between centres, a silylation, an addition to an oxo or a transfer of O.", "In 47 random cases with a rate, most of them small, a separate search from other random starts gave one over ten times higher in 1 (2%), by 300,000 times, and over ten times lower in 2.", "DFT refines only the potential's lowest saddle for a stage, unless that fails. "], "molecules": {"RuO4": {"spin": "singlet", "charges_e": ["Ru +1.07"], "dipole_D": 0.0, "symmetry_number": 12}, "NH3": {"spin": "singlet", "reacting_bonds": ["H–N 1.01 Å, order 1.00"], "dipole_D": 1.7, "symmetry_number": 3}, "RuO3(NH2)(OH)": {"spin": "singlet", "reacting_bonds": ["Ru–N 1.91 Å, order 1.10", "H–O 0.97 Å, order 0.95"], "charges_e": ["Ru +1.01"], "dipole_D": 2.05, "symmetry_number": 1}}, "the_parted_bond_in_the_product": "H–N 3.15 Å, order 0.00", "reaction_enthalpy_at_298_K_kJ_mol": {"ωB97M-V": 95.9, "PW6B95-D3(BJ)": 94.5, "PBE0-D3(BJ)": 92.9, "r²SCAN-D4": 89.2, "range": "6.7 kJ/mol, 7% of their mean size", "signs": "agree"}, "of_which_zero_point_kJ_mol": 7.9, "reaction_entropy_at_298_K_J_mol_K": -124.4, "ωB97M-V_reaction_free_energy_at_1_bar_kJ_mol": {"100 °C": 142.5, "200 °C": 154.9, "300 °C": 167.0, "400 °C": 178.9}, "paths": [{"whole_spin": "singlet", "tries": 192, "path": "The lowest found, which DFT didn't confirm whole, so it has no rate. A lower one may exist.", "stages": [{"no_saddle_in_DFT": "The potential has one between the reactants' complex and the product. DFT converged one from it, but its descents didn't reach those minima.", "electronic_energy_of_the_potentials_saddle_over_the_free_reactants_kJ_mol": {"ωB97M-V": 145.2, "PW6B95-D3(BJ)": 139.3, "PBE0-D3(BJ)": 131.1, "r²SCAN-D4": 118.6, "range": "26.6 kJ/mol, 20% of their mean size", "signs": "agree"}}]}], "doubts": ["Some of these results are doubtful; see the notes after them."], "notes_on_the_results": {"doubts": ["In ωB97X-D3(BJ) RuO3(NH2)(OH) has a singlet form at least 178 kJ/mol lower, in which a new N–O bond has formed, so it may not last.", "RuO3(NH2)(OH) also has a triplet, whose energy over the closed shell in kJ/mol is -29 in ωB97M-V, -12 in PW6B95-D3(BJ), -11 in PBE0-D3(BJ), +31 in r²SCAN-D4. Exact exchange favours such states, and the functionals don't all clearly prefer it, so every method's values are for the closed shell.", "On the potential the singlet saddle's descent towards the products stops in a strained form, about 34 kJ/mol over them. The way between the two wasn't sought, so the barrier may be higher."]}, "run_times": ["search over shapes, conformers and spins, with the learned potential OrbMol-v2, 3 runs (4 to 9 atoms): 12 to 61 s each on 4 vCPUs (AMD EPYC, Intel Xeon).", "ωB97X-D3(BJ) relaxations and vibrations, and single points in four functionals, in PySCF, 5 runs (5 to 9 atoms): 175 to 1,691 s each on 8 vCPUs (AMD EPYC).", "ωB97X-D3(BJ) relaxations and vibrations, and single points in four functionals, in PySCF (4 atoms): 16 s on 4 vCPUs (AMD EPYC).", "search for a reaction's path, with the learned potential OrbMol-v2, 2 runs (9 atoms): 159 to 277 s each on 16 vCPUs (AMD EPYC).", "ωB97X-D3(BJ) saddle search and vibrations, and single points in four functionals, in PySCF (9 atoms): 3,855 s on 8 vCPUs (AMD EPYC).", "CCSD(T) in a triple-zeta basis, and MP2 in that and a quadruple-zeta one, in PySCF (5 atoms): 329 s on 8 vCPUs (AMD EPYC).", "CCSD(T) in a triple-zeta basis, and MP2 in that and a quadruple-zeta one, in PySCF (4 atoms): 8 s on 4 vCPUs (AMD EPYC).", "CCSD(T) in a triple-zeta basis, and MP2 in that and a quadruple-zeta one, in PySCF (9 atoms): 91 s on 16 vCPUs (AMD EPYC)."]}